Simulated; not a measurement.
{"material": "P31c Si₃N₄(10-10) on P-3m1 Bi₄GeTe₇(0001)", "family": "junctions of semiconductors and insulators", "design": {"substrate": "Bi4GeTe7", "film": "Si3N4 P31c", "fit": 1}, "method": "Our DFT code. r²SCAN+rVV10 with PAW at 480 eV and a dipole correction, on two stoichiometric slabs that meet at one interface, in vacuum. A metal's slab is about 12 Å thick, and another's about 18 to 22 Å, or less in the densest crystals. The learned potential PET-MAD, with D3, thins the strained film, relaxes each slab's far face, and searches the placings of a few stored endings. It moves a magnetic metal, and some other magnets, only as a whole, and those thin as a usual metal does. For up to three pairs of endings, DFT then relaxes up to 6 Å on each side of the interface, with the rest of the film rigid, and the same atoms of each slab alone. The values are those of the pair with the highest work of separation less the cost of its two cuts, which is the potential's less what the bare slabs gain in DFT. Band edges are the unstrained bulk crystals' in HSE06, plus spin–orbit shifts from r²SCAN in VASP where an element is as heavy as Cu (in a magnet, only with Se, Br, Te or I). They are lined up by the atoms' potentials in each slab's middle, and followed to the interface along any field there. Where a metal's carriers enter r²SCAN's own bands, they are read just behind the relaxed atoms. The crystals were relaxed once beforehand in VASP's r²SCAN+rVV10, and PET-MAD ranked their faces.", "check_against_measurements": {"summary": "The valence offsets were compared with published measurements on 103 pairs, whatever face was measured, and the conduction offsets on 40, many of them derived from measured gaps. They were 0.91 and 0.93 eV off (root mean square). Half of the valence offsets were within 0.38 eV, but 19 missed by over 1 eV, and the worst by 3.9 eV. Sorted afterwards, those with a face that is said to be made neutral by a partly filled plane, or with a warning of a field, did no better than predicting no change, and those with a gap of over 6 eV were about 1.2 eV off. The work and the dipole are unchecked. About a fifth of the library was added after this comparison: most of its magnets, ordered alloys and semimetals, every crystal of over 24 atoms, and those with Pr, Nd or a noble gas.", "properties": {"valence offset": {"bar": "missed, with a mean error in a change of 0.92 eV, against a bar of 0.35 and 1.76 for predicting no change", "least_change_taken_as_resolved": "0.95 eV"}, "conduction offset": {"bar": "missed, with a mean error in a change of 0.70 eV, against a bar of 0.35 and 1.42 for predicting no change", "least_change_taken_as_resolved": "0.95 eV"}}}, "no_result": "The band edges of bulk Bi₄GeTe₇ couldn't be calculated, so no DFT was run on the interface. The electrons did not reach self-consistency.", "run_times": ["r²SCAN+rVV10 potentials and edges of a bulk crystal in our DFT code, 2 runs (12 to 28 atoms): 7 to 8 s each on 16 vCPUs (AMD EPYC).", "HSE06 band edges of a bulk crystal in our DFT code, 2 runs (12 to 28 atoms): 12 to 29 s each on 16 vCPUs (AMD EPYC).", "a step, with no result: 416 s on 16 vCPUs (AMD EPYC).", "structure search with the learned potential PET-MAD and D3 (348 atoms): 2,309 s on 16 vCPUs (AMD EPYC)."]}